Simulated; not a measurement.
{"formula": "CoZr6Br15", "space_group": "Im-3m", "property": "effective masses", "method": {"name": "r²SCAN+rVV10 without spin–orbit coupling or phonons, as the bare bands' conductivity masses, averaged over each edge's carriers at 300 K", "program": "The DFT code and BoltzTraP2 26.3.1", "known_error": "We have no test on the edges of a gap that may lie between d levels, whose masses depend strongly on the functional."}, "notes": ["The distance to the next band is the least at one k-point, among the states within 0.1 eV of the edge.", "Spin–orbit coupling splits a degenerate valence top, and in our tests on nine cubic crystals made the holes' density-of-states mass 1.8 times lighter.", "The remaining notes are on the crystal's structure and ground state.", "The gap of a halide in r²SCAN+rVV10 is typically 25 to 35% too narrow, by our tests."], "values": {"electron_mass_mₑ": 1.4, "electron_density_of_states_mass_mₑ": 3.2, "effective_density_of_conduction_states_at_300_K_per_cm3": 1.4e+20, "conduction_bottom_at": "Γ", "distance_to_the_next_conduction_band_eV": 0.0, "hole_mass_mₑ": 0.96, "hole_density_of_states_mass_mₑ": 1.8, "effective_density_of_valence_states_at_300_K_per_cm3": 6.2e+19, "valence_top_at": "Γ", "distance_to_the_next_valence_band_eV": 0.0}, "structure": {"cell": {"a": 10.667}, "sites": [["Co", "2a", 0, 0, 0], ["Zr", "12e", 0.2324, 0, 0], ["Br", "6b", 0, 0.5, 0.5], ["Br", "24h", 0, 0.2506, 0.2506]], "relaxed_in": "r²SCAN+rVV10", "starting_structure": "a guess, made by putting other elements into another crystal's structure, and relaxing or resizing it with learned potentials"}, "ground_state": {"method": "r²SCAN+rVV10", "program": "dft", "energy_above_hull_meV_per_atom": 0, "magnetic_order": "none"}, "notes_on_the_results": {"notes": ["Three bands meet at the conduction bottom, to within 5 meV.", "Three bands meet at the valence top, to within 5 meV."]}, "run_times": {"this_property": ["r²SCAN+rVV10 single point with band energies, 5 runs (22 atoms, 3×3×3 k-mesh): from 9 s (bands at 10 k-points) to 68 s (bands at 320 k-points) on 16 vCPUs (Intel Xeon), summing to 3.0 min.", "BoltzTraP2, band interpolation and Boltzmann transport (22 atoms, 7 bands, 123 irreducible k-points): 4 s on 4 vCPUs (Intel Xeon).", "Together these used 48 vCPU-minutes."]}}